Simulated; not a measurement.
{"formula": "Tl2VTe3O12", "space_group": "R-3m", "property": "magnetic ground state among collinear orders", "method": {"name": "r²SCAN", "program": "dft", "known_error": "On insulators without a U in our tests, it told rightly whether a magnet has a net moment or is an antiferromagnet in 124 of 135, missed measured ordered moments by 0.4 μB on average, and gave an order to 9 of 22 that really have none. Its competing phases and elements may have used any of our builds. Put on one zero, their energies agreed within 0.13 meV per atom in nine of ten, but about one magnetic run in fifty ended in another state."}, "notes": ["The moments are spins alone, and a site's is that within a sphere whose radius is about 0.4 of its atom's shortest bond.", "The values with spin–orbit coupling rest on a further run, with no atom moved and the spins started along c. All the others leave it out."], "caution": "Some of these results are doubtful; see the notes after them.", "values": {"magnetic_order": "antiferromagnetic", "kind_of_order_is_decided_in_this_method": true, "net_moment_μB_per_formula_unit": 0.0, "site_moments_μB": {"V": [0.72, -0.72]}, "with_spin_orbit": {"sizes_of_spin_moments_μB": {"V": 0.72}}, "without_it_on_the_same_k_points": {"sizes_of_spin_moments_μB": {"V": 0.72}}, "list_of_orders": [{"order": "the ground state's order (spins opposed in all of the V–V pairs at 7.06 Å)", "energy_meV_per_magnetic_atom": -4.9}, {"order": "spins opposed in 2/3 of the V–V pairs at 7.06 Å", "energy_meV_per_magnetic_atom": -3.1}, {"order": "spins opposed in 1/3 of the V–V pairs at 7.06 Å", "energy_meV_per_magnetic_atom": -2.0}, {"order": "parallel spins", "energy_meV_per_magnetic_atom": 0}]}, "structure": {"cell": {"a": 7.181, "c": 17.149}, "sites": [["Tl", "6c", 0, 0, 0.3648], ["V", "3a", 0, 0, 0], ["Te", "9d", 0.5, 0, 0.5], ["O", "18h", 0.1288, 0.8712, 0.9396], ["O", "18h", 0.131, 0.869, 0.1933]], "relaxed_in": "r²SCAN", "starting_structure": "a guess, made by putting other elements into another crystal's structure, and relaxing or resizing it with learned potentials"}, "ground_state": {"method": "r²SCAN", "program": "dft", "energy_above_hull_meV_per_atom": 2}, "notes_on_the_results": {"notes": ["By their coarse meshes of k-points, the list's energies can be several meV off.", "Spins are opposed in all of the V–V pairs at 7.06 Å and in none at 7.18 Å. The spins form alternating (001) layers, 5.7 Å apart. With its spins parallel, the net moment is 1.00 μB per formula unit, which counts the spin outside the spheres too.", "This is the lowest state found from five collinear starts. The list's distances and energies, per V, are from rougher runs with fewer k-points, on the structure relaxed from parallel spins. With the two compared states relaxed and with the full k-points, this state lies 5.1 meV per V below parallel spins. The list leaves out the state without moments, which lies at +361.", "The ground state's band edges weren't searched for again with spin–orbit coupling, so its gap with that may be too wide.", "Without a U, the gap in r²SCAN of a compound with moments on an open d shell can be several times too narrow."]}}